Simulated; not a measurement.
{"title": "Cl dissolved in C49 TiSi₂, between its sites and at its vacancies", "series": ["Cl in silicides, at vacancies", "Cl in silicides, between the sites", "Light impurities in C49 TiSi₂, at Si vacancies", "Light impurities in C49 TiSi₂, at Ti vacancies", "Light impurities in C49 TiSi₂, between the sites"], "method": "Plane-wave PAW DFT in VASP 6.6.1, in a neutral periodic cell of the ideal crystal, of fixed size, with no spin–orbit coupling. The supercells have no spin, though PBEsol tested the guest's main structures for a moment. The learned potentials PET-OMat-S 1.0 and PET-MAD-S 1.6 proposed structures and shaped the optimiser's steps, and give none of the values. r²SCAN relaxed them with quicker settings: a coarse 2×2×2 k-mesh, a smearing of 0.2 eV, a cutoff of 400 eV, and softer PAW datasets, some with fewer semicore shells. Those also gave the guest's force constants, by central differences with the host held still. Its final energies are single points at 500 eV, with the recommended or harder datasets, on a 5×5×5 mesh in the coarse mesh's density (Harris's energy), extrapolated from a smearing of 0.1 eV to none. For those each structure was given any symmetry that it had within 0.1 Å, and stretched to those datasets' lattice, which was relaxed at 800 eV. r²SCAN+rVV10, PBEsol and RPBE gave single points at those structures on the coarse mesh, stretched to each one's own lattice (for r²SCAN+rVV10 only to first order, by the pressure), and take r²SCAN's correction for the mesh and its force constants. Each relaxed its own gases and elements.", "search": "Each potential relaxed the guest from starts all over the crystal and within 2.8 Å of each vacancy, and shook the lowest forms. Forms with a neighbour of another element in the vacancy, and the guest at that neighbour's site, were also sought. r²SCAN screened the unlike low ones by single points, and relaxed the likeliest. A lower form can be missed, and the guest meets no other defect or guest. Twenty random cases were searched again, harder and from another seed but with the same potentials. They gave no lower interstitial, and one trap that was 0.04 eV lower. ", "definitions": "A solution energy is that of putting one guest atom in the crystal, in the lowest form found, and is positive where that costs energy. It's static unless it has the zero-point energies, of the guest and the gas alone. At a vacancy the guest may take the empty site or lie beside it, and the removed atom joins its own pure element (diamond-cubic Si; hexagonal close-packed Ti), so those energies are lower in a crystal that is poor in that element, and the sites are not for one equilibrium. A binding energy is that gained when an interstitial guest meets a vacancy that is already there. A solubility is the guests per host atom in equilibrium with 1 bar of each named gas, for an ideal gas and guests that don't meet. Above about −2 it only says how far the guest's activity must fall for the solution to be dilute, and any compound that the guest forms with the host would cap it. Values at a temperature count the guest's own harmonic vibrations and its equivalent places, but not the host's vibrations, expansion, melting or changes of phase, which can be worth a decade or two. A relaxation volume is the defect's swelling of the crystal at a fixed shape: the rise in the cell's pressure times its volume, over the bulk modulus for an even scaling of the perfect crystal. A free crystal's can differ much where the crystal is anisotropic or its atoms shift under pressure, and a small one even in sign. The strain energy is roughly what the even swelling would release, and hasn't been taken off.", "known_errors": "We found no sound measurement for this sort of guest and host, so these values are unchecked. In tests, a still finer mesh moved solution and binding energies by up to 0.07 eV (6%) in eight cases, harder datasets at 600 eV by up to 0.04 eV (1%) in six, and a self-consistent density moved five solution energies by up to 0.03 eV (1%). Seventeen metals' vacancies were within 3% of a second program's. The fine mesh's own correction can be 0.6 eV (20 to 60%), so the other methods, which borrow it, aren't wholly independent. The cell's size wasn't tested. Relaxation volumes come from the coarse mesh, and were up to 12% off for five interstitials, and probably about 20% for copper's vacancy, though one doubtful test gave 50%.", "host": {"name": "C49 TiSi₂", "structure": "ZrSi₂ type (C49)", "space_group": "Cmcm (63)", "r²SCAN lattice constants, Å": [3.53, 13.537, 3.567], "r²SCAN bulk modulus, under a uniform stretch with no relaxation, GPa": 145, "supercell": "120 sites, about 13 Å or more from their images", "formation energy, eV per atom": {"r²SCAN": -0.54, "r²SCAN+rVV10": -0.57, "PBEsol": -0.67, "RPBE": -0.52}, "r²SCAN mean Bader charges, e": {"Ti": 1.23, "Si": -0.61}}, "forms": {"as an interstitial": {"solution energy, eV": {"from Cl₂ gas": {"static": {"r²SCAN": 5.99, "r²SCAN+rVV10": 5.87, "PBEsol": 5.6, "RPBE": 5.93}, "with zero-point energies": {"r²SCAN": 6.04, "r²SCAN+rVV10": 5.93, "PBEsol": 5.66, "RPBE": 5.98}}, "from HCl, leaving H₂": {"static": {"r²SCAN": 6.96, "r²SCAN+rVV10": 6.84, "PBEsol": 6.54, "RPBE": 6.84}, "with zero-point energies": {"r²SCAN": 6.98, "r²SCAN+rVV10": 6.86, "PBEsol": 6.56, "RPBE": 6.86}}}, "agreement": "r²SCAN, r²SCAN+rVV10, PBEsol and RPBE put the static solution energy from Cl₂ gas from 5.60 to 5.99 eV, a spread of 7% of r²SCAN's value.", "log₁₀ of the solubility in this form": {"under Cl₂": {"100 °C": {"r²SCAN": -86.6, "r²SCAN+rVV10": -85.1, "PBEsol": -81.4, "RPBE": -85.8}, "400 °C": {"r²SCAN": -50.3, "r²SCAN+rVV10": -49.5, "PBEsol": -47.5, "RPBE": -49.9}, "800 °C": {"r²SCAN": -33.5, "r²SCAN+rVV10": -32.9, "PBEsol": -31.7, "RPBE": -33.2}}, "under HCl and H₂": {"100 °C": {"r²SCAN": -99.9, "r²SCAN+rVV10": -98.3, "PBEsol": -94.2, "RPBE": -98.3}, "400 °C": {"r²SCAN": -57.9, "r²SCAN+rVV10": -57.0, "PBEsol": -54.8, "RPBE": -57.0}, "800 °C": {"r²SCAN": -38.4, "r²SCAN+rVV10": -37.8, "PBEsol": -36.4, "RPBE": -37.8}}}, "r²SCAN's lowest form": {"form": "The guest lies 1.09 Å from the nearest site, which is one of Si. Site with no atom of its own within 0.7 Å: Si (1.1 Å from the guest). An atom of Si (2.1 Å from the guest) lies off the sites, or shares one.", "guest's nearest atoms' distances, Å": {"Si": [2.12, 2.58, 2.76, 2.76], "Ti": [2.28, 2.28, 2.32]}, "guest's Bader charge, e": -1.09, "guest's Bader volume, Å³": 15.1, "quanta of the guest's vibrations, meV": [42, 50, 51], "relaxation volume, Å³": 29.2, "strain energy of the fixed cell, eV": 0.23, "atoms around the guest (x y z from it, Å)": "Si 2.11 0.20 0.00; Ti -0.81 0.79 -1.98; Ti -0.81 0.79 1.98; Ti -0.58 -2.25 0.00; Si -2.58 0.16 0.00; Si 1.22 -1.64 -1.85; Si 1.22 -1.64 1.85; Si -0.71 2.75 0.00; Si -2.43 -1.48 -1.76; Si -2.43 -1.48 1.76; Si 1.08 2.64 -1.82; Si 1.08 2.64 1.82"}}, "at the Si vacancy": {"site": "Si has 2 kinds of site, and its lowest vacancy found is on the Wyckoff site 4c alone, and on another site 4c with the guest, so the binding energy includes that move.", "lone vacancy's formation energy, eV": {"r²SCAN": 0.69, "r²SCAN+rVV10": 0.8, "PBEsol": 1.13, "RPBE": 0.7}, "solution energy, with the making of the vacancy, eV": {"from Cl₂ gas": {"static": {"r²SCAN": 2.26, "r²SCAN+rVV10": 2.15, "PBEsol": 2.26, "RPBE": 2.49}, "with zero-point energies": {"r²SCAN": 2.28, "r²SCAN+rVV10": 2.17, "PBEsol": 2.28, "RPBE": 2.51}}, "from HCl, leaving H₂": {"static": {"r²SCAN": 3.23, "r²SCAN+rVV10": 3.12, "PBEsol": 3.2, "RPBE": 3.4}, "with zero-point energies": {"r²SCAN": 3.22, "r²SCAN+rVV10": 3.1, "PBEsol": 3.18, "RPBE": 3.39}}}, "binding energy, eV": {"static": {"r²SCAN": 4.42, "r²SCAN+rVV10": 4.52, "PBEsol": 4.47, "RPBE": 4.13}, "with zero-point energies": {"r²SCAN": 4.46, "r²SCAN+rVV10": 4.56, "PBEsol": 4.51, "RPBE": 4.17}}, "agreement": "r²SCAN, r²SCAN+rVV10, PBEsol and RPBE put the static binding energy from 4.13 to 4.52 eV, a spread of 9% of r²SCAN's value.", "log₁₀ of the vacancies per host atom that would trap half of the guests": {"100 °C": {"r²SCAN": -60.9, "r²SCAN+rVV10": -62.3, "PBEsol": -61.6, "RPBE": -57.0}, "400 °C": {"r²SCAN": -34.3, "r²SCAN+rVV10": -35.0, "PBEsol": -34.6, "RPBE": -32.1}, "800 °C": {"r²SCAN": -21.9, "r²SCAN+rVV10": -22.4, "PBEsol": -22.1, "RPBE": -20.5}}, "in r²SCAN": {"form": "The guest is on a site of Si, 0.11 Å from its centre.", "guest's nearest atoms' distances, Å": {"Ti": [2.58, 2.58, 2.78, 2.78], "Si": [2.67, 2.67, 2.67, 2.67, 3.11, 3.11, 3.23, 3.23]}, "guest's Bader charge, e": -0.76, "guest's Bader volume, Å³": 16.8, "quanta of the guest's vibrations, meV": [19, 24, 26], "relaxation volume, Å³": 8.9, "strain energy of the fixed cell, eV": 0.02, "atoms around the guest (x y z from it, Å)": "Ti -1.78 1.87 0.00; Ti 1.78 1.87 0.00; Si 1.87 -0.11 1.90; Si 1.87 -0.11 -1.90; Si -1.87 -0.11 1.90; Si -1.87 -0.11 -1.90; Ti 0.00 -2.10 1.83; Ti 0.00 -2.10 -1.83; Si 0.00 2.53 -1.80; Si 0.00 2.53 1.80; Si -1.75 -2.71 0.00; Si 1.75 -2.71 0.00"}}, "at the Ti vacancy": {"lone vacancy's formation energy, eV": {"r²SCAN": 2.93, "r²SCAN+rVV10": 2.99, "PBEsol": 2.92, "RPBE": 2.6}, "solution energy, with the making of the vacancy, eV": {"from Cl₂ gas": {"static": {"r²SCAN": 5.99, "r²SCAN+rVV10": 5.89, "PBEsol": 5.47, "RPBE": 5.73}, "with zero-point energies": {"r²SCAN": 6.01, "r²SCAN+rVV10": 5.91, "PBEsol": 5.49, "RPBE": 5.75}}, "from HCl, leaving H₂": {"static": {"r²SCAN": 6.97, "r²SCAN+rVV10": 6.85, "PBEsol": 6.41, "RPBE": 6.64}, "with zero-point energies": {"r²SCAN": 6.95, "r²SCAN+rVV10": 6.84, "PBEsol": 6.4, "RPBE": 6.63}}}, "binding energy, eV": {"static": {"r²SCAN": 2.92, "r²SCAN+rVV10": 2.98, "PBEsol": 3.05, "RPBE": 2.8}, "with zero-point energies": {"r²SCAN": 2.96, "r²SCAN+rVV10": 3.01, "PBEsol": 3.09, "RPBE": 2.83}}, "agreement": "r²SCAN, r²SCAN+rVV10, PBEsol and RPBE put the static binding energy from 2.80 to 3.05 eV, a spread of 9% of r²SCAN's value.", "log₁₀ of the vacancies per host atom that would trap half of the guests": {"100 °C": {"r²SCAN": -40.6, "r²SCAN+rVV10": -41.4, "PBEsol": -42.4, "RPBE": -38.9}, "400 °C": {"r²SCAN": -23.0, "r²SCAN+rVV10": -23.4, "PBEsol": -23.9, "RPBE": -22.0}, "800 °C": {"r²SCAN": -14.8, "r²SCAN+rVV10": -15.1, "PBEsol": -15.4, "RPBE": -14.2}}, "in r²SCAN": {"form": "The guest lies 0.82 Å from the nearest site, which is one of Ti. Site with no atom of its own within 0.7 Å: Ti (0.8 Å from the guest).", "guest's nearest atoms' distances, Å": {"Si": [2.38, 2.38, 2.38, 2.38, 2.86, 2.86, 2.86, 2.86]}, "guest's Bader charge, e": -0.99, "guest's Bader volume, Å³": 16.9, "quanta of the guest's vibrations, meV": [21, 22, 30], "relaxation volume, Å³": 13.6, "strain energy of the fixed cell, eV": 0.05, "atoms around the guest (x y z from it, Å)": "Si 1.99 -1.30 0.00; Si -1.99 -1.30 0.00; Si 0.00 -1.25 2.03; Si 0.00 -1.25 -2.03; Si -1.73 1.39 -1.80; Si -1.73 1.39 1.80; Si 1.73 1.39 -1.80; Si 1.73 1.39 1.80; Si -1.74 2.91 0.00; Si 1.74 2.91 0.00"}}}, "run_times": ["a perfect crystal, relaxed in r²SCAN in VASP, 4 runs (2 to 6 atoms): 74 to 1,802 s each on 32 vCPUs (AMD EPYC, Intel Xeon).", "a perfect crystal, relaxed in PBEsol in VASP, 3 runs (2 to 6 atoms): 35 to 1,110 s each on 32 vCPUs (AMD EPYC).", "a perfect crystal, relaxed in RPBE in VASP, 3 runs (2 to 6 atoms): 33 to 1,062 s each on 32 vCPUs (AMD EPYC, Intel Xeon).", "a perfect crystal, relaxed in r²SCAN+rVV10 in VASP, 3 runs (2 to 6 atoms): 77 to 1,292 s each on 32 vCPUs (AMD EPYC, Intel Xeon).", "a reference gas, relaxed in r²SCAN in VASP, with its vibrations, 3 runs (2 atoms): 197 to 272 s each on 16 vCPUs (AMD EPYC).", "a reference gas, relaxed in PBEsol in VASP, with its vibrations, 3 runs (2 atoms): 118 to 195 s each on 16 vCPUs (AMD EPYC).", "a reference gas, relaxed in RPBE in VASP, with its vibrations, 3 runs (2 atoms): 90 to 118 s each on 16 vCPUs (AMD EPYC).", "a reference gas, relaxed in r²SCAN+rVV10 in VASP, with its vibrations, 3 runs (2 atoms): 550 to 918 s each on 16 vCPUs (AMD EPYC).", "single points in r²SCAN and r²SCAN+rVV10 in VASP, with Bader charges by critic2, and r²SCAN's levels on the fine mesh, 11 runs (119 to 121 atoms): 3,180 to 9,724 s each on 32 vCPUs (AMD EPYC, Intel Xeon).", "a PBEsol single point in VASP, on the coarse mesh, 11 runs (119 to 121 atoms): 572 to 863 s each on 16 vCPUs (AMD EPYC).", "a RPBE single point in VASP, on the coarse mesh, 11 runs (119 to 121 atoms): 567 to 1,268 s each on 16 vCPUs (AMD EPYC, Intel Xeon).", "a search for forms and paths with the learned potential PET-OMat-S 1.0, which only proposes structures (121 atoms): 764 s on 8 vCPUs (Intel Xeon).", "a search for forms and paths with the learned potential PET-MAD-S 1.6, which only proposes structures (121 atoms): 2,647 s on 8 vCPUs (Intel Xeon).", "the choice of the next runs, with any further paths from the learned potential PET-OMat-S 1.0, 12 runs: 2 to 442 s each on 4 vCPUs (AMD EPYC, Intel Xeon).", "a r²SCAN single point in VASP, to screen a proposed structure, 108 runs (119 to 121 atoms): 468 to 1,726 s each on 16 vCPUs (AMD EPYC, Intel Xeon).", "a r²SCAN relaxation in VASP, with the guest's force constants, 9 runs (120 to 121 atoms): 1,458 to 15,365 s each on 32 vCPUs (AMD EPYC, Intel Xeon).", "a r²SCAN search for a saddle in VASP, with the guest's force constants and a descent to its ends, 10 runs (121 atoms): 2,116 to 9,445 s each on 32 vCPUs (AMD EPYC, Intel Xeon).", "a r²SCAN search for a saddle in VASP, from an elastic band, with the guest's force constants and a descent to its ends, 3 runs (121 atoms): 5,674 to 19,836 s each on 32 vCPUs (AMD EPYC, Intel Xeon).", "PBEsol single points in VASP, with and without spin, 4 runs (120 to 121 atoms): 1,714 to 2,264 s each on 16 vCPUs (AMD EPYC, Intel Xeon).", "a search for single sites' forms with the learned potential PET-MAD-S 1.6, which only proposes structures, 2 runs (119 atoms): 525 to 551 s each on 4 vCPUs (AMD EPYC).", "a search for single sites' forms with the learned potential PET-OMat-S 1.0, which only proposes structures, 2 runs (119 atoms): 313 to 382 s each on 4 vCPUs (AMD EPYC).", "a r²SCAN relaxation in VASP, 2 runs (119 atoms): 767 to 2,334 s each on 32 vCPUs (AMD EPYC, Intel Xeon).", "a search for the guest's forms at a vacancy with the learned potential PET-OMat-S 1.0, which only proposes structures, 4 runs (120 atoms): 134 to 242 s each on 8 vCPUs (AMD EPYC, Intel Xeon).", "a search for the guest's forms at a vacancy with the learned potential PET-MAD-S 1.6, which only proposes structures, 2 runs (120 atoms): 225 to 256 s each on 8 vCPUs (AMD EPYC)."]}